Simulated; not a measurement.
{"formula": "CaCu4S3", "space_group": "Cmcm", "property": "band gap", "method": {"name": "HSE06, without phonons or spin–orbit coupling, but for the values that name the coupling", "program": "dft", "known_error": "In our tests on 80 compounds of Cu or Ag, HSE06 missed the measured gap by 0.35 eV on average, and was usually too narrow."}, "notes": ["Coordinates of k are in the reciprocal axes of the conventional cell."], "values": {"band_gap_eV": 1.04, "gap_type": "indirect", "valence_top_at": "Γ", "conduction_bottom_at": "zone-boundary point k = (0, 1, 0)", "least_direct_gap_eV": 1.32, "least_direct_gap_at": "zone-boundary point k = (0, 1, 0)", "band_gap_with_spin_orbit_eV": 1.04}, "structure": {"cell": {"a": 3.815, "b": 13.619, "c": 10.069}, "sites": [["Ca", "4c", 0, 0.2479, 0.25], ["Cu", "8f", 0, 0.099, 0.5158], ["Cu", "8f", 0, 0.4955, 0.1271], ["S", "4c", 0, 0.9187, 0.25], ["S", "8f", 0, 0.3442, 0.5715]], "relaxed_in": "r²SCAN", "starting_structure": "a guess, made by putting other elements into another crystal's structure, and relaxing or resizing it with learned potentials"}, "ground_state": {"method": "r²SCAN", "program": "dft", "energy_above_hull_meV_per_atom": 82, "band_gap_eV": 0.29, "magnetic_order": "none"}, "notes_on_the_results": {"notes": ["Spin–orbit coupling doesn't change the gap in r²SCAN on this structure, and so is taken not to change HSE06's."]}, "run_times": {"this_property": ["HSE06 single point with band energies (16 atoms, 81 k-points, bands at 3 k-points): 44 s on 16 vCPUs (AMD EPYC).", "r²SCAN+SOC single point with band energies (16 atoms, 81 k-points, with a search for the band edges over many further k-points): 18 s on 16 vCPUs (AMD EPYC).", "Together these used 17 vCPU-minutes.", "Of these, the runs added for a study of the band edges with spin–orbit coupling (methods run: r²SCAN+SOC) used 4.8 vCPU-minutes.", "A calculation may also rest on runs that weren't added for it."]}}